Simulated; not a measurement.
{"formula": "Ac2O2Se", "space_group": "P-3m1", "property": "lattice thermal conductivity", "of": {"temperature_K": 300}, "method": {"name": "the phonons' Boltzmann equation with three-phonon, four-phonon and isotope scattering, and wave-like tunnelling between branches, on forces from r²SCAN", "program": "The DFT code, phono3py 4.13 and FourPhonon 1.3, with our own scripts for the force constants", "known_error": "In our test of r²SCAN near 300 K on 44 crystals that are bonded in three dimensions, it lay typically 13% above single crystals' measured values and 50% above polycrystals', and one in ten was off by a factor of 2."}, "notes": ["The crystal is taken as perfectly ordered, and any mixing of its elements on one kind of site, as in a solid solution, would usually lower the conductivity, and greatly if their masses differ widely.", "The conductivity is a mean over directions, for the perfect lattice as it is at 0 K, whether or not that survives to this temperature.", "The force constants were fitted to the forces in 114 randomly displaced supercells, with Born charges found by perturbation theory with r²SCAN.", "The strongest bonds set the cubic forces' share, which says little of a loosely held atom.", "The carriers' medians are weighted by the heat that each mode carries, and that of the free path needn't be the product of the other two. These medians follow whichever modes still carry the heat, so more scattering can raise them.", "Branches are counted from the lowest at each wavevector.", "The phonons' mesh has 2,601 wavevectors, and a listed mode's share of the heat is that of all its equivalent wavevectors together. The modes nearest Γ also stand for the longer waves that the mesh misses, so their shares, and those of the lowest frequencies, depend on the mesh.", "Tunnelling between branches is in the conductivity, and is left out of the shares of the heat and of the medians.", "The grains' walls are taken to scatter every phonon. The values by axis within one grain include tunnelling.", "Ac is taken as one isotope, and the defects that radioactive decay leaves in a real crystal, which lower its conductivity, are left out.", "Wavevectors q are in the reciprocal axes of the conventional cell.", "The vibrations are calculated without spin–orbit coupling, which can shift them with such heavy atoms.", "The remaining notes are on the crystal's structure and ground state.", "The gap in r²SCAN is typically 20 to 30% too narrow, by our tests.", "With spin–orbit coupling a gap in r²SCAN is usually too narrow, so it needn't be nearer the real one than the gap without."], "caution": "The crystal's structure or ground state is in some doubt; see the notes after the results.", "structure": {"cell": {"a": 4.244, "c": 7.423}, "sites": [["Ac", "2d", "1/3", "2/3", 0.2869], ["O", "2d", "1/3", "2/3", 0.6232], ["Se", "1a", 0, 0, 0]], "relaxed_in": "r²SCAN", "starting_structure": "a guess, made by putting other elements into another crystal's structure, and relaxing or resizing it with learned potentials"}, "values": {"conductivity_W_per_m_K": 9.8, "conductivity_by_axis_W_per_m_K": {"a": 11, "b": 11, "c": 7.4}, "isotopically_pure_conductivity_W_per_m_K": 9.9, "conductivity_in_100_nm_grains_W_per_m_K": 5.8, "conductivity_by_axis_within_one_100_nm_grain_W_per_m_K": {"a": 6.7, "b": 6.7, "c": 4.0}, "frequency_below_which_heat_is_carried_in_100_nm_grains_cm-1": {"50%": 69, "90%": 126}, "percent_of_heat_by_the_lowest_three_branches_in_100_nm_grains": 72, "lattice_thermal_diffusivity_mm2_per_s": 6.0, "isochoric_heat_capacity_MJ_per_m3_K": 1.63, "heat_carriers": {"median_free_path_nm": 53, "median_speed_km_per_s": 2.0, "median_lifetime_ps": 26, "percent_of_heat_capacity_that_carries_half_the_heat": 2.7}, "frequency_below_which_heat_is_carried_cm-1": {"50%": 56, "90%": 107}, "percent_of_heat_by_frequency_cm-1": {"0 to 20": 8, "20 to 40": 25, "40 to 60": 22, "60 to 80": 23, "80 to 100": 10, "100 to 120": 5, "120 to 140": 3, "over 140": 4}, "percent_of_heat_by_branch": {"1": 34, "2": 24, "3": 23, "4": 7, "5": 5, "6": 1, "7 to 15": 6}, "modes_that_carry_the_most_heat": [{"branch": 3, "at": "q = (1/17, 0, 0)", "equivalent_wavevectors": 6, "frequency_cm-1": 22, "speed_km_per_s": 4.2, "lifetime_ps": 120, "percent_of_heat": 3.2}, {"branch": 1, "at": "q = (1/17, 1/17, 0)", "equivalent_wavevectors": 6, "frequency_cm-1": 20, "speed_km_per_s": 2.1, "lifetime_ps": 380, "percent_of_heat": 2.0}, {"branch": 3, "at": "q = (1/17, 0, 1/9)", "equivalent_wavevectors": 6, "frequency_cm-1": 31, "speed_km_per_s": 4.1, "lifetime_ps": 86, "percent_of_heat": 1.9}, {"branch": 3, "at": "q = (0, 0, 1/9)", "equivalent_wavevectors": 2, "frequency_cm-1": 21, "speed_km_per_s": 4.2, "lifetime_ps": 170, "percent_of_heat": 1.6}, {"branch": 2, "at": "q = (0, 1/17, 1/9)", "equivalent_wavevectors": 6, "frequency_cm-1": 17, "speed_km_per_s": 2.4, "lifetime_ps": 200, "percent_of_heat": 1.5}, {"branch": 1, "at": "q = (1/17, 0, 0)", "equivalent_wavevectors": 6, "frequency_cm-1": 12, "speed_km_per_s": 2.2, "lifetime_ps": 160, "percent_of_heat": 1.3}, {"branch": 1, "at": "q = (0, 2/17, 1/9)", "equivalent_wavevectors": 6, "frequency_cm-1": 24, "speed_km_per_s": 1.9, "lifetime_ps": 320, "percent_of_heat": 1.2}, {"branch": 3, "at": "q = (0, 1/17, 1/9)", "equivalent_wavevectors": 6, "frequency_cm-1": 32, "speed_km_per_s": 4.3, "lifetime_ps": 48, "percent_of_heat": 1.2}], "heat_capacity_weighted_anharmonic_linewidth_percent_of_frequency": 1.2, "cubic_forces_at_classical_thermal_displacements_percent_of_harmonic": 14, "four_phonon_percent_of_heat_carrying_phonons_scattering": 6, "tunnelling_percent_of_conductivity": 1}, "ground_state": {"method": "r²SCAN", "program": "dft", "energy_above_hull_meV_per_atom": 8, "magnetic_order": "none"}, "notes_on_the_results": {"notes": ["The conductivity would be 7% higher without four-phonon scattering, and 1% lower in the relaxation-time approximation.", "Our own correction for the longest sound waves, which phono3py's mesh samples poorly, gives 6% of the conductivity.", "By the fitted force constants, the lowest optical mode at Γ is 79 cm⁻¹, moving the atoms mostly perpendicular to c, with 99% of its kinetic energy on Ac; and the lowest mode of the waves that double the cell, at A, is 47 cm⁻¹, moving the atoms mostly perpendicular to c, with 95% of its kinetic energy on Ac. A mode can be low because its atoms are heavy, so these shares needn't show which atom is held most loosely.", "A separate calculation of its harmonic spectrum, by frozen waves, found no imaginary mode at its own wavevectors.", "The remaining notes are on the crystal's structure and ground state.", "The crystal lies 8 meV per atom above another structure of this formula, one from our own calculations in space group I4/mmm."]}, "run_times": {"this_property": ["Drawing of randomly displaced supercells: 1 s on 4 vCPUs (Intel Xeon).", "r²SCAN single point, 118 runs: from 19 s (20 atoms, 6 k-points) to 77 s (30 atoms, 8 k-points) on 4 vCPUs, summing to 76 min.", "r²SCAN DFPT permittivity and Born charges with their ground state (5 atoms, 196 k-points, 256-point k-mesh for the field's response in a reduced basis, 864-point k-mesh for the sum of the electric susceptibility): 3.6 min on 4 vCPUs (Intel Xeon).", "phono3py and FourPhonon, phonon Boltzmann transport with three-phonon scattering and randomly sampled four-phonon processes, after a fit of force constants to given forces (5 atoms, 2,601 three-phonon q-points): 2.4 min on 16 vCPUs (Intel Xeon).", "Together these used 5.9 vCPU-hours."]}}